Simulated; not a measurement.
{"material": "Pm-3m NdCd(110) on R3m BaTiO₃(11-20)", "family": "metals on semiconductors and insulators", "design": {"substrate": "BaTiO3 R3m", "film": "NdCd", "fit": 1}, "method": "One abrupt interface between two stoichiometric slabs in vacuum, at 0 K, with the film strained to the substrate. Indices are on the axes of each space group's standard setting. Each crystal was relaxed beforehand in r²SCAN+rVV10 in VASP. The learned potential PET-MAD ranked its faces and endings, and with D3 chose the arrangement, and but for magnetic metals and some other magnets set the film's thinning and inner displacements and each slab's far face, which DFT holds as they are. r²SCAN+rVV10 in our DFT code (PAW, 480 eV, dipole correction) relaxed up to 6 Å on each side of the interface, and the same atoms of each slab alone, for up to three pairs of endings. The values are those of the pair with the highest work of separation less the cost of its two cuts, which is the potential's less what the bare slabs gain in DFT. Band edges are those of the unstrained bulk crystals in HSE06, plus any spin–orbit shift from r²SCAN in VASP, lined up by the atoms' potentials in each slab's middle, and followed to the interface along any field there.", "check_against_measurements": {"summary": "The barriers were compared with published measurements on 249 pairs, whatever face was measured and with a pair's two barriers related by its measured gap, and were 0.45 eV off for electrons and 0.53 for holes (root mean square), with the largest misses on wide gaps. Their differences between two substrates under one metal beat predicting none, though for electrons only narrowly without the gaps of over 5 eV, but those between two metals on one substrate didn't: they were 0.44 eV off against 0.38, though 70% of those measured at 0.2 eV or more had the right sign. The works were compared with those of 62 pairs, mostly from liquid drops on ceramics or glass and then raised by 28% (the median by which the solid metals' calculated surface energies exceed their liquids' measured surface tensions), and were 0.76 J/m² too high on average, most of all on nitrides, SiC and diamond, and their differences were worse than predicting none (1.04 against 0.54 J/m²). The dipole is unchecked. Where two metals' barriers were calculated to differ by 0.65 eV or more, the measured difference was typically a third of that, so a ranking of metals is the calculation's, and may not hold in real contacts. The 25 electron barriers that were calculated at 0.6 eV or less, with 1.5 eV or more for holes, were 0.5 eV too low on average. About a fifth of the library was added after this comparison: most of its magnets, ordered alloys and semimetals, every crystal of over 24 atoms, and those with Pr, Nd or a noble gas. Eleven electron barriers with those metals, seven of them Cr's, were then 0.77 eV off, or 0.43 without Cr on BN, which was 2.2 eV too low. Three more were stopped unfinished.", "properties": {"electron barrier": {"bar": "missed, with an error in a change of substrate of 0.63 eV, against a bar of 0.40 and 1.31 for predicting no change", "least_change_taken_as_resolved": "0.65 eV"}, "hole barrier": {"bar": "missed, with an error in a change of substrate of 0.80 eV, against a bar of 0.40 and 1.71 for predicting no change", "least_change_taken_as_resolved": "0.8 eV"}}, "failed": {"a barrier's change between two metals on one substrate": "an error of 0.44 eV, against a bar of 0.40 and 0.38 for predicting no change", "work of separation": "an error in a change of 1.04 J/m², against a bar of 0.45 and 0.54 for predicting no change"}}, "known_limit": "Against measurements of liquid metals on crystals with a gap, this method's works of separation did worse than predicting no change. They are those of ideal, clean faces, and can be many times the measured ones, above all on diamond, SiC and nitrides.", "warnings": ["The 4f electrons of Nd are held in the core, as for a trivalent atom, by pslibrary's PAW files with an added f projector that was set by agreement with VASP.", "Nothing tests how far the two crystals would react in time, or whether this interface could be grown. Other faces, endings or oxygen contents can give very different values."], "caution": "Some of these results are doubtful; see the notes after them.", "substrate": {"formula": "BaTiO3", "space_group": "R3m", "lattice_lengths_A": [5.654, 5.654, 6.944], "face": "(11-20)", "cells_in_the_ending": 1, "outer_planes_before_relaxing": "O, BaTiO at 1.4 Å, O₂ at 2.8 Å (the cut goes through a plane of O₂, and leaves it partly filled, with O)", "on_the_relaxed_bare_face": "each element's outermost atom lies at a depth of 0.0 Å for O, 1.0 Å for Ba and 1.2 Å for Ti", "hse06_gap_eV": 3.67, "r2scan_rvv10_gap_without_spin_orbit_coupling_eV": 2.6, "spin_orbit_coupling_included": true, "bare_ionisation_energy_eV": 7.01, "bare_electron_affinity_eV": 3.35}, "film": {"formula": "NdCd", "space_group": "Pm-3m", "lattice_lengths_A": [3.823, 3.823, 3.823], "face": "(110)", "cells_in_the_ending": 1, "outer_planes_before_relaxing": "NdCd, NdCd at 2.7 Å", "on_the_relaxed_bare_face": "each element's outermost atom lies at a depth of 0.0 Å for Cd and 0.1 Å for Nd", "note": "The lattice lengths are the unstrained crystal's, and the bare levels the strained film's.", "bare_work_function_eV": 3.41}, "fit": "1 cell of NdCd(110) on 1 of BaTiO₃(11-20), with [001] along [1-10-1], in 22.7 Å² and 45 atoms; the film is strained by +4.9% and +4.6% in the plane and −4.8% along its normal", "values": {"electron_barrier_eV": 0.21, "hole_barrier_eV": 3.45, "work_of_separation_J_per_m2": 2.28, "shortest_distance_across_A": 2.38, "interface_dipole_eV": -0.15}, "standard_errors": {"electron_barrier_eV": 0.2, "hole_barrier_eV": 0.2, "interface_dipole_eV": 0.2}, "definitions": {"electron_barrier_eV": "The substrate's conduction edge less the Fermi level.", "hole_barrier_eV": "The Fermi level less the substrate's valence edge.", "work_of_separation_J_per_m2": "The energy to part the interface into two relaxed slabs, with the film still strained.", "shortest_distance_across_A": "The shortest distance between an atom of the substrate and one of the film.", "interface_dipole_eV": "How far joining raises the film's levels against the substrate's, from where a common vacuum level puts them.", "standard_errors": "Rough allowances for tied endings, a field in a slab, charge in r²SCAN's bands or a semimetal's gap on the k-mesh. They aren't statistical, and leave out the method's own error."}, "search": ["the learned potential PET-MAD, with D3's dispersion, relaxed 32 placings, and has a work of separation of 2.40 J/m² for this one", "BaTiO₃ ends, before relaxing and in one cell of its face, in O, BaTiO at 1.4 Å, O₂ at 2.8 Å (the cut goes through a plane of O₂, and leaves it partly filled, with O)", "NdCd ends, before relaxing and in one cell of its face, in NdCd, NdCd at 2.7 Å", "the potential has no spin, and was given La in place of Nd"], "other_endings": [], "bonding": "shortest distance across 2.38 Å (Nd–O, the film's atom first); contacts within 1.17 times their covalent radii and 0.7 Å of both atoms' shortest: Nd–O 13.2 per nm² at 2.38–2.48 Å", "structure": {"cell_A": [[4.002, 0.0, 0.0], [0.015, 5.664, 0.0], [0.0, 0.0, 44.8]], "symbols": "O Ba Ti O O O Ba Ti O O O Ba Ti O O O Ba Ti O O O Ba Ti O O O Ba Ti O O O Ba Ti O O Nd Cd Nd Cd Nd Cd Nd Cd Nd Cd", "substrate_atoms": 35, "positions_from_the_learned_potential_A": [[1.98, 4.23, 6.55], [4.0, 5.64, 7.58], [2.0, 3.03, 7.81], [3.96, 2.67, 7.73], [1.97, 4.16, 9.22], [1.96, 1.24, 9.07], [4.01, 2.82, 10.58], [2.06, 0.08, 10.53], [3.94, 5.61, 10.53], [1.96, 1.34, 11.95], [1.97, 4.17, 11.98], [4.01, 5.66, 13.38], [2.05, 2.89, 13.38], [3.94, 2.77, 13.38], [1.97, 4.17, 14.77], [1.96, 1.34, 14.81], [4.01, 2.83, 16.2], [2.04, 0.05, 16.2], [3.95, 5.6, 16.2], [1.96, 1.34, 17.6], [1.97, 4.17, 17.64], [4.01, 5.66, 19.03], [2.05, 2.89, 19.03], [3.94, 2.77, 19.03], [1.99, 4.2, 20.48], [1.98, 1.37, 20.53], [3.99, 2.79, 21.82], [1.99, 5.66, 21.82], [4.0, 5.61, 21.92], [1.98, 1.3, 23.41], [1.99, 4.17, 23.34], [4.0, 5.62, 24.64], [1.99, 2.83, 24.59], [3.99, 2.7, 24.82], [1.99, 3.9, 26.21], [4.0, 2.87, 38.25], [1.99, 0.04, 38.16], [3.99, 0.04, 35.54], [2.0, 2.88, 35.68], [4.0, 2.87, 32.9], [1.99, 0.04, 32.9], [3.98, 0.51, 30.35], [2.0, 3.45, 30.19], [3.99, 3.17, 27.31], [1.98, 0.44, 27.8]], "relaxed_positions_A": [[1.98, 4.23, 6.55], [4.0, 5.64, 7.58], [2.0, 3.03, 7.81], [3.96, 2.67, 7.73], [1.97, 4.16, 9.22], [1.96, 1.24, 9.07], [4.01, 2.82, 10.58], [2.06, 0.08, 10.53], [3.94, 5.61, 10.53], [1.96, 1.34, 11.95], [1.97, 4.17, 11.98], [4.01, 5.66, 13.38], [2.05, 2.89, 13.38], [3.94, 2.77, 13.38], [1.97, 4.17, 14.77], [1.96, 1.34, 14.81], [4.01, 2.83, 16.2], [2.04, 0.05, 16.2], [3.95, 5.6, 16.2], [1.96, 1.34, 17.6], [1.97, 4.17, 17.64], [4.01, 5.66, 19.03], [2.05, 2.89, 19.03], [3.94, 2.77, 19.03], [1.99, 4.21, 20.47], [1.98, 1.38, 20.53], [3.99, 2.8, 21.82], [1.99, 5.66, 21.81], [3.99, 5.61, 21.92], [1.98, 1.31, 23.41], [1.99, 4.16, 23.34], [4.0, 5.63, 24.64], [1.99, 2.83, 24.6], [3.99, 2.71, 24.86], [1.99, 3.85, 26.24], [3.99, 3.12, 38.18], [1.99, 0.29, 38.09], [3.98, 0.29, 35.47], [1.99, 3.13, 35.61], [3.99, 3.12, 32.83], [1.98, 0.29, 32.83], [3.98, 0.46, 30.25], [1.99, 3.4, 30.14], [3.99, 3.14, 27.31], [1.98, 0.42, 27.76]], "largest_force_eV_per_A": 0.029}, "notes_on_the_results": {"warnings": ["BaTiO₃'s bare levels, and so the dipole, are those of its partly filled plane, and may be far from a real surface's. So may the line-up, where the crystals hardly bond.", "The Fermi level has reached r²SCAN's own conduction band, whose carriers hold it back, so the barriers are less sure. The edges are read just behind the relaxed atoms."]}, "run_times": ["structure search with the learned potential PET-MAD and D3 (45 atoms): 138 s on 16 vCPUs (Intel Xeon).", "r²SCAN+rVV10 potentials and edges of a bulk crystal in our DFT code (5 atoms): 8 s on 16 vCPUs (Intel Xeon).", "HSE06 band edges of a bulk crystal in our DFT code (5 atoms): 6 s on 16 vCPUs (AMD EPYC).", "r²SCAN+rVV10 relaxation of a slab in our DFT code, 3 runs (10 to 45 atoms): 37 to 267 s each on 16 vCPUs (Intel Xeon).", "r²SCAN+rVV10 single point of a slab in our DFT code, 3 runs (10 to 45 atoms): 27 to 104 s each on 16 vCPUs (AMD EPYC, Intel Xeon)."]}